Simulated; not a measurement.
{"property": "nucleation of a metal on a surface: a small cluster, flat against heaped", "metal": "W", "atoms": 6, "substrate": "bare TiN(100)", "series": ["W clusters on bare TiN(100), by the number of atoms", "Clusters of 6 atoms on bare TiN(100), by the metal", "Clusters of 6 W atoms, by the substrate"], "slab": "The slab was cut from the bulk crystal, with 4 atomic layers. The lowest 2 are held at the bulk's places. Its cell has 104 atoms. ", "method": "Plane-wave PAW DFT, with a dipole correction, a 3×3 k-mesh and 0.15 eV of Gaussian smearing, from which the energies are extrapolated to none. r²SCAN+rVV10 (cutoff 510 eV) chose the structures. RPBE (510 eV) and PBEsol (510 eV) relaxed those again wherever they give a value, with no wider search. All are on r²SCAN+rVV10's lattice. In the DFT code each final energy had a search for lower electronic states with collinear spins, which doesn't try every magnetic order. There is no spin–orbit, zero-point or thermal term, and no vibrations were calculated. The free atom is in each method's lowest state, which needn't be the real atom's.", "search": "The learned potentials PET-MAD-S v1.6.0 and PET-OMat-S v1.0.0 (with D3) and a third one relaxed 490 random, grown and altered starts, and any that split or came within 4.3 Å of its periodic image was dropped. r²SCAN+rVV10 at 450 eV on a 2×2 k-mesh shifted off Γ began to relax 23 of their low structures, and went on with 3, of which 2 had the full settings. A potential also chose some of the relaxations' steps, but every structure here ends on DFT's own forces (at most 0.06 eV/Å, or 0.08 in the other relaxed methods).", "definitions": "A cluster is heaped if an atom sits on top of others, or stands over 1.2 Å above one and clearly further from the slab, so an upright one counts. Any other is called flat, and can be tilted, puckered or even three-dimensional. Either may be a saddle. One under which a bond of the slab has parted counts apart, as reacted. Reactions, alloying and defects weren't searched for. But for their difference, the energies are of the lower of flat and heaped, and a positive binding is a gain.", "known_errors": "This method missed our own marks against measurements. In r²SCAN+rVV10, dimers' binding on metals had a median error of 47% (0.09 eV; always guessing the measured median gives 34%), too strong in 6 of 14, with the right sign in 10 of 11 changes over 0.1 eV. Lone atoms' binding, nearly all on metals, had a median error of 26% (0.53 eV; always guessing the measured median gives 15%), too strong in 21 of 26, with the right sign in 48 of 62 changes over 0.1 eV. Whether the flat cluster of six is the lower gave the observed wetting in 50 of 59 pairs, and wrongly said 'wets' in 9 and 'does not wet' in 0, while guessing that metals alone are wetted gets 50. No nitride, silica or passivated face was among these. A search of twice the effort from another seed, on 25 random pairs of this sort, ended over 0.1 eV lower for 8 of 129 structures and as much higher for 1 (by at most 1.2 eV, or 11% of that one's binding against free atoms). It found 6 forms that the first hadn't, and missed 3. With a denser mesh (and a metal one layer thicker) or a wider sheet, the binding per atom of 12 clusters of four against free atoms moved by at most 0.09 eV (2%). Heaped less flat moved by at most 0.11 eV (10% of its mean size), but for one case whose new search missed the lowest heap, by 2.0 eV.", "doubts": ["Some of these results are doubtful; see the notes after them."], "energies_eV": {"heaped less flat, for the whole cluster (positive if flat is lower)": {"r²SCAN+rVV10": 0.23, "RPBE": -0.39, "PBEsol": 0.31}, "binding per atom, against lone adatoms": {"r²SCAN+rVV10": 2.63, "RPBE": 2.6, "PBEsol": 2.77}, "binding of the last atom, against a lone adatom": {"r²SCAN+rVV10": 3.0, "RPBE": 3.02, "PBEsol": 3.24}, "energy per atom over the bulk metal": {"r²SCAN+rVV10": 2.46, "RPBE": 2.28, "PBEsol": 2.33}, "binding per atom, against free atoms": {"r²SCAN+rVV10": 5.9, "RPBE": 5.38, "PBEsol": 6.81}, "binding against two clusters, of 4 and 2 atoms": {"r²SCAN+rVV10": 3.34, "RPBE": 3.41, "PBEsol": 3.27}, "binding against two clusters, of 3 and 3 atoms": {"r²SCAN+rVV10": 5.03, "RPBE": 5.07, "PBEsol": 5.07}}, "agreement_on_the_sign": {"heaped less flat, for the whole cluster (positive if flat is lower)": "the methods disagree", "binding per atom, against lone adatoms": "all 3 methods agree"}, "structures_in_r²SCAN+rVV10": {"surface_cell_ang": [[10.77, 0.0], [0.0, 10.77]], "flat": {"shape": "planar", "raised_atoms": 0, "distances_between_neighbours_ang": [2.41, 2.41, 2.47, 2.58, 2.58, 2.65, 2.65, 3.1, 3.1], "each_atom's_nearest_in_the_slab_ang": ["N 2.00", "N 1.98", "N 2.01", "N 2.08", "N 2.08", "N 1.98"], "heights_over_the_clean_slab's_highest_atom_but_H_ang": [1.84, 1.88, 1.84, 2.01, 2.01, 1.88], "largest_move_of_a_slab_atom_but_H_ang": 0.15, "bader_charge_e": 0.47, "atoms'_Hirshfeld_moments_muB": [0.3, 0.6, 0.3, 0.4, 0.4, 0.6], "moment_of_the_cell_muB": 3.0, "work_function_eV": 4.19, "binding_within_the_cluster_lifted_off_and_frozen_eV": 19.02, "binding_of_that_frozen_cluster_to_the_slab_eV": 16.35, "distance_to_its_periodic_image_ang": 4.6, "atoms_from_its_middle_ang": ["W -0.84 -0.90 -0.07", "W -3.11 0.33 -0.03", "W 0.84 0.90 -0.07", "W 1.50 -2.12 0.10", "W -1.50 2.12 0.10", "W 3.11 -0.33 -0.03"], "nearest_slab_atoms_ang": ["N 3.33 -0.39 -2.00", "N -3.33 0.39 -2.00", "N -0.86 -1.26 -2.04", "N 0.86 1.26 -2.04", "N 1.65 -2.88 -1.83", "N -1.65 2.89 -1.82", "Ti 1.25 -0.82 -2.04", "Ti -1.25 0.82 -2.04", "Ti -2.96 -1.78 -2.01", "Ti 2.96 1.78 -2.01", "Ti 3.80 -2.55 -1.96", "Ti -3.80 2.55 -1.96", "Ti 5.38 0.00 -2.00", "Ti -0.46 -3.39 -1.96", "Ti 0.46 3.39 -1.96"]}, "heaped": {"shape": "three-dimensional", "raised_atoms": 2, "distances_between_neighbours_ang": [2.31, 2.46, 2.46, 2.48, 2.48, 2.54, 2.64, 2.64, 2.76, 2.83, 2.83], "each_atom's_nearest_in_the_slab_ang": ["Ti 4.04", "N 2.02", "N 2.02", "N 2.02", "N 2.03", "Ti 3.88"], "heights_over_the_clean_slab's_highest_atom_but_H_ang": [3.96, 1.93, 1.93, 1.91, 1.91, 3.72], "largest_move_of_a_slab_atom_but_H_ang": 0.16, "bader_charge_e": 0.24, "atoms'_Hirshfeld_moments_muB": [0.1, 0.4, 0.4, -0.3, -0.3, 0.0], "moment_of_the_cell_muB": 0.7, "work_function_eV": 3.62, "binding_within_the_cluster_lifted_off_and_frozen_eV": 22.64, "binding_of_that_frozen_cluster_to_the_slab_eV": 12.5, "distance_to_its_periodic_image_ang": 7.2, "atoms_from_its_middle_ang": ["W 0.26 0.39 1.40", "W 1.93 0.61 -0.63", "W -0.18 2.02 -0.63", "W 0.65 -1.51 -0.65", "W -1.65 0.02 -0.65", "W -1.01 -1.52 1.16"], "nearest_slab_atoms_ang": ["N -0.22 2.40 -2.62", "N 0.61 -1.81 -2.65", "N 2.29 0.72 -2.62", "N -1.90 -0.13 -2.65", "Ti 0.18 0.27 -2.63", "Ti 2.80 -1.44 -2.63", "Ti -2.41 2.04 -2.63", "Ti 1.91 2.87 -2.61", "Ti -1.53 -2.30 -2.61", "Ti 1.06 -3.90 -2.63", "Ti -4.00 -0.54 -2.63", "Ti 4.39 1.15 -2.64", "Ti -0.65 4.50 -2.64"]}}, "lone_adatom": {"binding_against_the_free_atom_eV": {"r²SCAN+rVV10": 3.26, "RPBE": 2.78, "PBEsol": 4.04}, "in_r²SCAN+rVV10": {"each_atom's_nearest_in_the_slab_ang": ["N 1.89"], "heights_over_the_clean_slab's_highest_atom_but_H_ang": [1.73], "largest_move_of_a_slab_atom_but_H_ang": 0.16, "bader_charge_e": -0.21, "atoms'_Hirshfeld_moments_muB": [1.0], "moment_of_the_cell_muB": 0.5, "work_function_eV": 2.8}}, "free_atom's_unpaired_electrons": {"r²SCAN+rVV10": 6.0, "RPBE": 6.0, "PBEsol": 6.0}, "bulk_metal_cohesive_energy_eV": {"r²SCAN+rVV10": 8.35, "RPBE": 7.66, "PBEsol": 9.14}, "clean_slab_in_r²SCAN+rVV10": {"work_function_eV": 2.77}, "other_runs": "Those of the lone adatom, the clean slab and the other references are in this pair's record of two atoms, and each smaller cluster's in its own.", "notes_on_the_results": {"doubts": ["With 6 W a learned potential gave a lower structure that came too near its periodic image, such as an endless chain, so a larger cell may hold a lower and longer shape.", "The program questioned the state or energy of the heaped cluster of 5 in r²SCAN+rVV10 (unconfirmed_state), the heaped cluster of 5 in RPBE (unconfirmed_state) and the heaped cluster in r²SCAN+rVV10 (unconfirmed_state)."]}, "run_times": ["relaxations with a learned potential, and not DFT, 5 runs (110 atoms): 1 to 19 s each on one shared H100.", "search for a cluster's structures on the learned potential PET-MAD-S v1.6.0 (110 atoms): 443 s on 8 vCPUs (AMD EPYC).", "search for a cluster's structures on the learned potential PET-OMat-S v1.0.0 (110 atoms): 487 s on 8 vCPUs (AMD EPYC).", "r²SCAN+rVV10 points of a first look at a cluster, in the DFT code, 10 runs (110 atoms): 123 to 283 s each on 16 vCPUs (AMD EPYC).", "r²SCAN+rVV10 points of a first look at a cluster (first steps chosen on PET-OMat-S v1.0.0, corrected to them), in the DFT code, 6 runs (110 atoms): 179 to 248 s each on 16 vCPUs (AMD EPYC).", "r²SCAN+rVV10 points of a first look at a cluster (first steps chosen on PET-MAD-S v1.6.0, corrected to them), in the DFT code, 7 runs (110 atoms): 146 to 396 s each on 16 vCPUs (AMD EPYC, Intel Xeon).", "r²SCAN+rVV10 points that relax a cluster (first steps chosen on PET-OMat-S v1.0.0, corrected to them), in the DFT code, 2 runs (110 atoms): 224 to 772 s each on 16 vCPUs (AMD EPYC).", "r²SCAN+rVV10 points that relax a cluster, with the search for lower states (first steps chosen on PET-OMat-S v1.0.0, corrected to them), in the DFT code, 2 runs (110 atoms): 1,332 to 2,180 s each on 32 vCPUs (AMD EPYC, Intel Xeon).", "RPBE points that relax a cluster, with the search for lower states (first steps chosen on PET-OMat-S v1.0.0, corrected to them), in the DFT code, 2 runs (110 atoms): 707 to 981 s each on 32 vCPUs (AMD EPYC).", "PBEsol points that relax a cluster, with the search for lower states (first steps chosen on PET-OMat-S v1.0.0, corrected to them), in the DFT code, 2 runs (110 atoms): 318 to 707 s each on 32 vCPUs (AMD EPYC).", "r²SCAN+rVV10 single points of a cluster lifted off its slab, with the search for lower states, in the DFT code, 2 runs (6 atoms): 252 to 534 s each on 8 vCPUs (AMD EPYC)."]}